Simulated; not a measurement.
{"property": "energy of slip along a plane", "host": "SiC", "host_structure": "zinc-blende", "slip": "slip by 1/6[1 1 -2] on (1 1 1), in the glide set", "condition": "2×10²⁰ free electrons per cm³", "series": ["The slip by 1/6[1 1 -2] on (1 1 1), in the glide set in zinc-blende SiC, by free carriers"], "definition": "It's the generalised stacking-fault energy: the excess over the perfect crystal, for each unit of area, as the crystal above a plane slips on that below. Its highest value is the unstable fault energy, and isn't a dislocation's Peierls barrier. On the straight path the atoms and the cell relax only along the normal. No atom relaxes along the vector, and the plane keeps its smallest cell, so a lower route may exist. The carriers have a uniform background of opposite charge in place of dopants, in the neutral crystal's lattice. The smearing weakens their binding, and a deep level can draw only on the carriers of this short cell.", "method": "r²SCAN, with plane waves and PAW, in a leaning periodic cell of 18 atoms with no vacuum, and one slip plane in its 23 Å. The learned potential PET-MAD mapped 77 shifts, up to 0.6 Å to either side of the straight path, in the unstrained neutral crystal. It found no route over 4% lower, and r²SCAN's top fell by under 2% when it was shaken and freed sideways. The plane waves faded out smoothly about a cutoff of 390 eV, with Gaussian smearing of 0.1 eV, and energies are taken to zero width. It was relaxed on 12×12×1 k-points, and its energy is on 26×26×2. The DFT code's search for lower electronic states ran on each final structure, and included magnetic ones. HSE06, PBEsol and LDA repeated the highest points and the end as single points on r²SCAN's structures, at 390, 390 and 390 eV. The structures were scaled by 1.000 for PBEsol and 0.994 for LDA, which brings the pure host to that functional's own volume. HSE06 took the coarser mesh, and its energies add r²SCAN's change from that to the finer one. There is no spin–orbit coupling, and no vibration or temperature. Neighbours are listed out to 2.30 Å, or to 1.22 times the nearest one's distance if that is more.", "known_errors": "The energy of slip hasn't been checked against measurements. Cells half as long again moved six curves' tops by 0.3% on average. A search on a wider grid, with about four times the points, found no lower unbroken path for any of 20 curves drawn at random. The effect of strain or of carriers hasn't been checked against measurements.", "geometry_r2SCAN": {"vector_in_the_printed_cells_ang": [1.54, 0.889, 0.0], "its_length_ang": 1.778, "gap_between_the_atomic_planes_ang": 0.629}, "straight_path": {"highest_energy_mJ_per_m2": {"r2SCAN": 3071, "HSE06": 3138, "PBEsol": 2919, "LDA": 3017}, "agreement": "The methods agree on the sign. They span 219, or 7% of their mean size.", "its_share_of_the_vector": 0.5, "steepest_slope_r2SCAN_GPa": 54.81, "curve_r2SCAN": {"share_of_the_vector": [0.1, 0.2, 0.3, 0.4, 0.5, 0.6, 0.7, 0.8, 0.9, 1.0], "energy_mJ_per_m2": [440, 1357, 2257, 2861, 3071, 2866, 2263, 1372, 464, 27.4], "restoring_stress_GPa": [43.62, 54.62, 43.97, 23.29, 0.22, -23.14, -43.65, -54.13, -43.28, 0.0], "expansion_along_the_normal_ang": [0.02, 0.05, 0.08, 0.11, 0.12, 0.11, 0.09, 0.06, 0.03, 0.01], "shortest_distance_across_the_plane_ang": ["C–Si 1.82", "C–Si 1.78", "C–Si 1.75", "C–Si 1.74", "C–Si 1.74", "C–Si 1.74", "C–Si 1.75", "C–Si 1.78", "C–Si 1.82", "C–Si 1.89"]}, "at_the_highest_point_r2SCAN": {"on_the_coarser_mesh_mJ_per_m2": 3070, "nearest_inequivalent_atoms": [{"element": "C", "height_ang": -2.89, "neighbours_ang": "1 Si at 1.882, 3 Si at 1.888", "bader_charge_e": -2.89}, {"element": "Si", "height_ang": -2.26, "neighbours_ang": "1 C at 1.854, 3 C at 1.888", "bader_charge_e": 2.9}, {"element": "C", "height_ang": -0.41, "neighbours_ang": "2 Si at 1.742, 1 Si at 1.854", "bader_charge_e": -2.8}, {"element": "Si", "height_ang": 0.41, "neighbours_ang": "2 C at 1.742, 1 C at 1.861", "bader_charge_e": 2.81}, {"element": "C", "height_ang": 2.27, "neighbours_ang": "1 Si at 1.861, 3 Si at 1.887", "bader_charge_e": -2.91}, {"element": "Si", "height_ang": 2.9, "neighbours_ang": "1 C at 1.876, 3 C at 1.887", "bader_charge_e": 2.89}], "cell_ang": [[3.08, 0.0, 0.0], [1.54, 2.668, 0.0], [0.77, 0.445, 22.759]], "atoms_ang": ["Si 1.540 0.889 0.322", "C 1.540 0.889 2.206", "Si 3.080 1.779 2.837", "C 3.080 1.779 4.721", "Si 4.621 2.668 5.354", "C 4.621 2.668 7.236", "Si 1.540 0.889 7.869", "C 1.540 0.889 9.723", "Si 3.851 2.223 10.538", "C 3.851 2.223 12.398", "Si 0.770 0.445 13.029", "C 0.770 0.445 14.905", "Si 2.310 1.334 15.542", "C 2.310 1.334 17.420", "Si 3.851 2.223 18.054", "C 3.851 2.223 19.935", "Si 0.770 0.445 20.567", "C 0.770 0.445 22.450"]}}, "energy_at_the_straight_path's_end_mJ_per_m2": {"r2SCAN": 27.4, "HSE06": 17.2, "PBEsol": 8.4, "LDA": 10.5}, "perfect_crystal_r2SCAN": {"space_group": "F-43m (216)", "unstrained_cell_to_which_the_indices_refer": {"a_ang": 4.356, "b_ang": 4.356, "c_ang": 4.356, "alpha": 90.0, "beta": 90.0, "gamma": 90.0}, "bulk_modulus_at_fixed_shape_and_sites_GPa": 227, "unstrained_gap_eV": 1.72, "atoms": [{"element": "Si", "neighbours_ang": "4 C at 1.886", "bader_charge_e": 2.89}, {"element": "C", "neighbours_ang": "4 Si at 1.886", "bader_charge_e": -2.89}]}, "run_times": ["r²SCAN relaxation of the perfect crystal, in the DFT code (2 atoms): 8 s on 8 vCPUs (AMD EPYC).", "a search of paths of slip on the learned potential PET-MAD (10 atoms): 20 s on 16 vCPUs (AMD EPYC).", "r²SCAN single points of the perfect crystal, in the DFT code (18 atoms): 92 s on 8 vCPUs (Intel Xeon).", "r²SCAN relaxations and single points along a slip, in the DFT code, 2 runs (18 atoms): 187 to 3,003 s each on 16 vCPUs (Intel Xeon).", "HSE06 single points on r²SCAN's structures, in the DFT code (18 atoms): 148 s on 16 vCPUs (AMD EPYC).", "PBEsol search for the perfect crystal's volume, in the DFT code (2 atoms): 3 s on 8 vCPUs (AMD EPYC).", "PBEsol single points on r²SCAN's structures, in the DFT code (18 atoms): 74 s on 16 vCPUs (AMD EPYC).", "LDA search for the perfect crystal's volume, in the DFT code (2 atoms): 4 s on 8 vCPUs (AMD EPYC).", "LDA single points on r²SCAN's structures, in the DFT code (18 atoms): 95 s on 16 vCPUs (AMD EPYC 9755)."]}